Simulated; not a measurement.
{"material": "I-42d CuInTe₂(001) on P-4m2 InGaAs₂(100) [zincblende (110)]", "family": "junctions of semiconductors and insulators", "design": {"substrate": "InGaAs2", "film": "CuInTe2", "fit": 1}, "method": "One abrupt interface between two stoichiometric slabs in vacuum, at 0 K, with the film strained to the substrate. Indices are on the axes of each space group's standard setting. Each crystal was relaxed beforehand in r²SCAN+rVV10 in VASP. The learned potential PET-MAD ranked its faces and endings, and with D3 chose the arrangement, and but for magnetic metals and some other magnets set the film's thinning and inner displacements and each slab's far face, which DFT holds as they are. r²SCAN+rVV10 in our DFT code (PAW, 480 eV, dipole correction) relaxed up to 6 Å on each side of the interface, and the same atoms of each slab alone, for up to three pairs of endings. The values are those of the pair with the highest work of separation less the cost of its two cuts, which is the potential's less what the bare slabs gain in DFT. Band edges are those of the unstrained bulk crystals in HSE06, plus any spin–orbit shift from r²SCAN in VASP, lined up by the atoms' potentials in each slab's middle, and followed to the interface along any field there.", "check_against_measurements": {"summary": "The valence offsets were compared with published measurements on 103 pairs, whatever face was measured, and the conduction offsets on 40, many of them derived from measured gaps. They were 0.91 and 0.93 eV off (root mean square). Half of the valence offsets were within 0.38 eV, but 19 missed by over 1 eV, and the worst by 3.9 eV. Sorted afterwards, those with a face that is said to be made neutral by a partly filled plane, or with a warning of a field, did no better than predicting no change, and those with a gap of over 6 eV were about 1.2 eV off. The work and the dipole are unchecked. About a fifth of the library was added after this comparison: most of its magnets, ordered alloys and semimetals, every crystal of over 24 atoms, and those with Pr, Nd or a noble gas.", "properties": {"valence offset": {"bar": "missed, with a mean error in a change of 0.92 eV, against a bar of 0.35 and 1.76 for predicting no change", "least_change_taken_as_resolved": "0.95 eV"}, "conduction offset": {"bar": "missed, with a mean error in a change of 0.70 eV, against a bar of 0.35 and 1.42 for predicting no change", "least_change_taken_as_resolved": "0.95 eV"}}}, "known_limit": "Our DFT code often warns that a k-mesh, which is shifted off Γ, lacks the crystal's symmetry. For 107 bulk crystals with that warning, the HSE06 gaps were within 0.1 eV of VASP's. Its effect on the slabs is untested.", "warnings": ["Under this face, InGaAs₂'s ordered cell has planes with unlike shares of In and Ga, where a random alloy's are alike. So its bare levels and the values belong to this ordering and ending, and needn't be the alloy's.", "InGaAs₂ is a small ordered cell, which stands for a crystal whose mixed atoms are usually disordered. Its gap and band edges may differ from a random one's by a few tenths of an eV.", "Nothing tests how far the two crystals would react in time, or whether this interface could be grown. Other faces, endings or oxygen contents can give very different values."], "caution": "Some of these results are doubtful; see the notes after them.", "substrate": {"formula": "InGaAs2", "space_group": "P-4m2", "lattice_lengths_A": [4.129, 4.129, 5.929], "face": "(100)", "cells_in_the_ending": 1, "outer_planes_before_relaxing": "InAs, GaAs at 2.1 Å", "on_the_relaxed_bare_face": "each element's outermost atom lies at a depth of 0.0 Å for As, 0.6 Å for In and 2.2 Å for Ga", "hse06_gap_eV": 0.56, "r2scan_rvv10_gap_without_spin_orbit_coupling_eV": 0.33, "spin_orbit_coupling_included": true, "bare_ionisation_energy_eV": 4.96, "bare_electron_affinity_eV": 4.4}, "film": {"formula": "CuInTe2", "space_group": "I-42d", "lattice_lengths_A": [6.209, 6.209, 12.407], "face": "(001)", "cells_in_the_ending": 1, "outer_planes_before_relaxing": "Te, CuIn at 1.6 Å (the cut goes through a plane of Te₂, and leaves it partly filled, with Te)", "on_the_relaxed_bare_face": "each element's outermost atom lies at a depth of 0.0 Å for Te, 2.1 Å for Cu and 2.1 Å for In", "note": "The lattice lengths are the unstrained crystal's, and the bare levels the strained film's.", "hse06_gap_eV": 0.83, "r2scan_rvv10_gap_without_spin_orbit_coupling_eV": 0.46, "spin_orbit_coupling_included": true, "bare_ionisation_energy_eV": 5.62, "bare_electron_affinity_eV": 4.79}, "fit": "2 cells of CuInTe₂(001) on 3 of InGaAs₂(100), with [010] along [001], in 73.4 Å² and 136 atoms; the film is strained by −0.2% and −4.5% in the plane and +3.3% along its normal", "values": {"valence_offset_eV": 0.14, "conduction_offset_eV": 0.42, "work_of_separation_J_per_m2": 0.85, "shortest_distance_across_A": 2.46, "interface_dipole_eV": 0.8, "alignment": "between types I and II, as the two valence edges are nearly level"}, "standard_errors": {}, "definitions": {"valence_offset_eV": "The film's valence edge less the substrate's.", "conduction_offset_eV": "The film's conduction edge less the substrate's.", "work_of_separation_J_per_m2": "The energy to part the interface into two relaxed slabs, with the film still strained.", "shortest_distance_across_A": "The shortest distance between an atom of the substrate and one of the film.", "interface_dipole_eV": "How far joining raises the film's levels against the substrate's, from where a common vacuum level puts them."}, "search": ["the learned potential PET-MAD, with D3's dispersion, relaxed 32 placings of 2 pairs of endings, and has a work of separation of 0.81 J/m² for this one", "InGaAs₂ ends, before relaxing and in one cell of its face, in InAs, GaAs at 2.1 Å", "CuInTe₂ ends, before relaxing and in one cell of its face, in Te, CuIn at 1.6 Å (the cut goes through a plane of Te₂, and leaves it partly filled, with Te)", "InGaAs₂'s indices are on its ordered cell's axes, and its (100) is the (110) face of its parent zincblende"], "other_endings": ["in the same DFT with InGaAs₂ ending in GaAs, InAs at 2.1 Å, which ranks 0.03 J/m² behind: valence offset +0.10 eV, conduction offset +0.37 eV, dipole +0.54 eV and work of separation 0.82 J/m², with a bare ionisation energy of 5.18 eV for InGaAs₂ and Cu–As nearest across (its joined cell's furthest atom, of Cu, moved 1.05 Å)"], "bonding": "shortest distance across 2.46 Å (Cu–As, the film's atom first); contacts within 1.17 times their covalent radii and 0.7 Å of both atoms' shortest: Cu–As 1.4 per nm² at 2.46 Å, Te–As 2.7 per nm² at 2.59–2.68 Å, In–In 2.7 per nm² at 2.77–3.03 Å, Cu–In 1.4 per nm² at 2.81 Å, Te–In 1.4 per nm² at 3.05 Å", "structure": {"cell_A": [[0.0, 5.929, 0.0], [-12.386, 0.0, 0.0], [0.0, 0.0, 64.0]], "symbols": "Ga As In As Ga As In As Ga As In As Ga As In As Ga As In As Ga As In As Ga As In As Ga As In As Ga As In As Ga As In As Ga As In As Ga As In As Ga As In As Ga As In As Ga As In As Ga As In As Ga As In As Ga As In As Te Cu In Te Te Cu In Te Te Cu In Te Te Cu In Te Te Cu In Te Te Cu In Te Te Cu In Te Te Cu In Te Te Cu In Te Te Cu In Te Te Cu In Te Te Cu In Te Te Cu In Te Te Cu In Te Te Cu In Te Te Cu In Te", "substrate_atoms": 72, "positions_from_the_learned_potential_A": [[-6.2, 2.57, 7.73], [-8.26, 1.47, 6.96], [-8.26, 0.03, 9.19], [-6.19, 4.35, 9.39], [-6.19, 2.94, 11.43], [-8.26, 1.56, 11.36], [-8.26, 0.0, 13.46], [-6.19, 4.33, 13.46], [-6.19, 2.96, 15.53], [-8.26, 1.6, 15.53], [-8.26, 0.0, 17.59], [-6.19, 4.33, 17.59], [-6.19, 2.96, 19.66], [-8.26, 1.6, 19.66], [-8.26, 0.0, 21.72], [-6.19, 4.33, 21.72], [-6.19, 2.96, 23.79], [-8.26, 1.6, 23.79], [-8.29, 5.9, 25.8], [-6.18, 4.36, 25.8], [-6.2, 2.94, 27.79], [-8.29, 1.65, 27.78], [-8.21, 0.04, 29.78], [-6.2, 4.23, 29.87], [-2.07, 2.57, 7.73], [-4.13, 1.47, 6.96], [-4.13, 0.03, 9.19], [-2.07, 4.35, 9.39], [-2.06, 2.94, 11.43], [-4.13, 1.56, 11.36], [-4.13, 0.0, 13.46], [-2.06, 4.33, 13.46], [-2.06, 2.96, 15.53], [-4.13, 1.6, 15.53], [-4.13, 0.0, 17.59], [-2.06, 4.33, 17.59], [-2.06, 2.96, 19.66], [-4.13, 1.6, 19.66], [-4.13, 0.0, 21.72], [-2.06, 4.33, 21.72], [-2.06, 2.96, 23.79], [-4.13, 1.6, 23.79], [-4.11, 0.03, 25.9], [-2.06, 4.34, 25.82], [-2.1, 2.92, 27.81], [-4.18, 1.53, 28.07], [-4.07, 0.08, 30.39], [-1.97, 4.53, 29.66], [-10.33, 2.57, 7.73], [-0.0, 1.47, 6.96], [-12.39, 0.03, 9.19], [-10.32, 4.35, 9.39], [-10.32, 2.94, 11.43], [-12.38, 1.56, 11.36], [0.0, 0.0, 13.46], [-10.32, 4.33, 13.46], [-10.32, 2.96, 15.53], [0.0, 1.6, 15.53], [0.0, 0.0, 17.59], [-10.32, 4.33, 17.59], [-10.32, 2.96, 19.66], [0.0, 1.6, 19.66], [0.0, 0.0, 21.72], [-10.32, 4.33, 21.72], [-10.32, 2.96, 23.79], [0.0, 1.6, 23.79], [-12.37, 0.05, 25.9], [-10.35, 4.33, 25.87], [-10.3, 3.07, 28.02], [-12.36, 1.65, 28.01], [-12.16, 0.07, 30.11], [-10.2, 4.33, 30.19], [-5.02, 5.84, 57.04], [-5.86, 4.76, 54.98], [-3.81, 0.88, 54.9], [-5.09, 2.89, 53.43], [-7.76, 5.8, 53.54], [-6.43, 1.32, 51.88], [-3.25, 4.31, 51.85], [-7.96, 2.59, 50.27], [-4.85, 0.06, 50.27], [-3.31, 1.33, 48.66], [-6.41, 4.29, 48.68], [-8.16, 5.76, 47.07], [-4.65, 2.81, 47.06], [-3.31, 4.29, 45.46], [-6.41, 1.32, 45.47], [-4.87, 5.55, 43.86], [-7.95, 3.02, 43.86], [-6.41, 4.29, 42.26], [-3.31, 1.32, 42.27], [-5.07, 2.8, 40.66], [-7.75, 5.78, 40.66], [-6.41, 1.32, 39.05], [-3.31, 4.29, 39.06], [-7.96, 2.59, 37.46], [-4.85, 0.06, 37.46], [-3.3, 1.33, 35.9], [-6.57, 4.38, 35.9], [-8.12, 5.76, 34.03], [-4.66, 2.96, 34.51], [-9.24, 3.95, 32.42], [-5.53, 0.73, 32.97], [-7.35, 2.41, 31.47], [-11.21, 5.84, 57.04], [-12.05, 4.76, 54.98], [-10.0, 0.88, 54.9], [-11.28, 2.89, 53.43], [-1.57, 5.8, 53.54], [-0.24, 1.32, 51.88], [-9.44, 4.31, 51.85], [-1.77, 2.59, 50.27], [-11.05, 0.06, 50.27], [-9.51, 1.33, 48.66], [-0.21, 4.29, 48.68], [-1.97, 5.76, 47.07], [-10.84, 2.81, 47.06], [-9.5, 4.29, 45.46], [-0.22, 1.32, 45.47], [-11.06, 5.55, 43.86], [-1.76, 3.02, 43.86], [-0.22, 4.29, 42.26], [-9.5, 1.32, 42.27], [-11.26, 2.8, 40.66], [-1.55, 5.78, 40.66], [-0.21, 1.32, 39.05], [-9.51, 4.29, 39.06], [-1.77, 2.59, 37.46], [-11.05, 0.06, 37.46], [-9.47, 1.28, 35.77], [-0.2, 4.28, 35.82], [-1.87, 5.93, 34.29], [-10.8, 2.84, 34.19], [-3.73, 4.76, 32.9], [-0.16, 1.44, 32.49], [-2.53, 2.89, 31.57]], "relaxed_positions_A": [[-6.2, 2.57, 7.73], [-8.26, 1.47, 6.96], [-8.26, 0.03, 9.19], [-6.19, 4.35, 9.39], [-6.19, 2.94, 11.43], [-8.26, 1.56, 11.36], [-8.26, 0.0, 13.46], [-6.19, 4.33, 13.46], [-6.19, 2.96, 15.53], [-8.26, 1.6, 15.53], [-8.26, 0.0, 17.59], [-6.19, 4.33, 17.59], [-6.19, 2.96, 19.66], [-8.26, 1.6, 19.66], [-8.26, 0.0, 21.72], [-6.19, 4.33, 21.72], [-6.19, 2.96, 23.79], [-8.26, 1.6, 23.79], [-8.29, 5.88, 25.8], [-6.17, 4.36, 25.8], [-6.2, 2.93, 27.78], [-8.29, 1.64, 27.77], [-8.22, 0.04, 29.79], [-6.22, 4.23, 29.86], [-2.07, 2.57, 7.73], [-4.13, 1.47, 6.96], [-4.13, 0.03, 9.19], [-2.07, 4.35, 9.39], [-2.06, 2.94, 11.43], [-4.13, 1.56, 11.36], [-4.13, 0.0, 13.46], [-2.06, 4.33, 13.46], [-2.06, 2.96, 15.53], [-4.13, 1.6, 15.53], [-4.13, 0.0, 17.59], [-2.06, 4.33, 17.59], [-2.06, 2.96, 19.66], [-4.13, 1.6, 19.66], [-4.13, 0.0, 21.72], [-2.06, 4.33, 21.72], [-2.06, 2.96, 23.79], [-4.13, 1.6, 23.79], [-4.11, 0.03, 25.91], [-2.06, 4.35, 25.81], [-2.1, 2.93, 27.81], [-4.18, 1.53, 28.09], [-4.06, 0.03, 30.4], [-1.95, 4.54, 29.66], [-10.33, 2.57, 7.73], [-0.0, 1.47, 6.96], [-12.39, 0.03, 9.19], [-10.32, 4.35, 9.39], [-10.32, 2.94, 11.43], [-12.38, 1.56, 11.36], [0.0, 0.0, 13.46], [-10.32, 4.33, 13.46], [-10.32, 2.96, 15.53], [0.0, 1.6, 15.53], [0.0, 0.0, 17.59], [-10.32, 4.33, 17.59], [-10.32, 2.96, 19.66], [0.0, 1.6, 19.66], [0.0, 0.0, 21.72], [-10.32, 4.33, 21.72], [-10.32, 2.96, 23.79], [0.0, 1.6, 23.79], [-12.37, 0.05, 25.91], [-10.35, 4.32, 25.87], [-10.3, 3.07, 28.02], [-12.36, 1.65, 28.01], [-12.14, 0.09, 30.14], [-10.21, 4.31, 30.21], [-5.01, 5.86, 57.05], [-5.86, 4.78, 55.0], [-3.81, 0.9, 54.91], [-5.08, 2.91, 53.44], [-7.76, 5.82, 53.56], [-6.43, 1.34, 51.89], [-3.25, 4.33, 51.87], [-7.96, 2.61, 50.28], [-4.85, 0.08, 50.28], [-3.31, 1.35, 48.67], [-6.4, 4.31, 48.69], [-8.16, 5.78, 47.08], [-4.65, 2.83, 47.08], [-3.31, 4.31, 45.47], [-6.41, 1.34, 45.48], [-4.86, 5.57, 43.88], [-7.95, 3.04, 43.87], [-6.41, 4.31, 42.27], [-3.31, 1.34, 42.28], [-5.06, 2.82, 40.67], [-7.74, 5.8, 40.67], [-6.4, 1.34, 39.06], [-3.31, 4.31, 39.08], [-7.96, 2.61, 37.47], [-4.85, 0.08, 37.47], [-3.29, 1.36, 35.93], [-6.58, 4.4, 35.92], [-8.12, 5.78, 34.03], [-4.67, 2.96, 34.52], [-9.25, 3.94, 32.44], [-5.52, 0.72, 32.97], [-7.35, 2.43, 31.48], [-11.21, 5.86, 57.05], [-12.05, 4.78, 55.0], [-10.0, 0.9, 54.91], [-11.28, 2.91, 53.44], [-1.57, 5.82, 53.56], [-0.24, 1.34, 51.89], [-9.44, 4.33, 51.87], [-1.77, 2.61, 50.28], [-11.04, 0.08, 50.28], [-9.5, 1.35, 48.67], [-0.21, 4.31, 48.69], [-1.97, 5.78, 47.08], [-10.84, 2.83, 47.08], [-9.5, 4.31, 45.47], [-0.21, 1.34, 45.48], [-11.06, 5.57, 43.88], [-1.75, 3.04, 43.87], [-0.21, 4.31, 42.27], [-9.5, 1.34, 42.28], [-11.26, 2.82, 40.67], [-1.55, 5.8, 40.67], [-0.21, 1.34, 39.06], [-9.5, 4.31, 39.08], [-1.77, 2.61, 37.47], [-11.04, 0.08, 37.47], [-9.46, 1.29, 35.79], [-0.21, 4.3, 35.84], [-1.89, 5.94, 34.31], [-10.79, 2.85, 34.21], [-3.7, 4.75, 32.91], [-0.16, 1.44, 32.52], [-2.52, 2.89, 31.57]], "largest_force_eV_per_A": 0.023}, "notes_on_the_results": {"warnings": ["CuInTe₂'s bare levels, and so the dipole, are those of its partly filled plane, and may be far from a real surface's. So may the line-up, where the crystals hardly bond."]}, "run_times": ["structure search with the learned potential PET-MAD and D3 (136 atoms): 312 s on 16 vCPUs (AMD EPYC).", "r²SCAN+rVV10 potentials and edges of a bulk crystal in our DFT code, 2 runs (4 to 8 atoms): 6 to 7 s each on 16 vCPUs (AMD EPYC).", "HSE06 band edges of a bulk crystal in our DFT code, 2 runs (4 to 8 atoms): 7 to 14 s each on 16 vCPUs (AMD EPYC).", "r²SCAN+rVV10 relaxation of a slab in our DFT code, 5 runs (64 to 136 atoms): 68 to 768 s each on 16 vCPUs (AMD EPYC, Intel Xeon).", "r²SCAN+rVV10 single point of a slab in our DFT code, 5 runs (64 to 136 atoms): 68 to 394 s each on 16 vCPUs (AMD EPYC, Intel Xeon)."]}